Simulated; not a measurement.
{"material": "amorphous Al₅₂Si₄₈ oxynitride with 38% N", "family": "silicate, aluminate and oxynitride glasses", "design": {"Al": 52, "Mg": 0, "Sr": 0, "La": 0, "Y": 0, "Sc": 0, "Ta": 0, "Ti": 0, "nitrogen": 38}, "nominal_atomic_percent": {"Al": 21.12, "Si": 19.5, "O": 36.82, "N": 22.57}, "method": "One small cell of this glass, which a learned potential quenched from the melt. r²SCAN in the DFT code relaxed the atoms without spin, in a cell whose volume the potential had set, and HSE06 was run on the result. A gap lies between a cell's highest filled and lowest empty levels at Γ, so tail and defect states count. The formation energy is from the elements' crystals and O₂ and N₂ molecules, with no correction. The quench is many orders of magnitude faster than any real melt's, and the glass has no hydrogen or pores, so a deposited film may be denser or lighter. This composition may crystallise, unmix or lose nitrogen when it is really melted.", "check_against_measurements": "None of these values has been checked against measurements.", "atoms_in_the_cell": {"Al": 18, "N": 18, "O": 30, "Si": 15}, "shows_crystalline_order": false, "formation_energy_ev_per_atom": -2.249, "r2scan_gap_ev": 3.14, "hse06_gap_ev": 4.052, "relaxation": {"converged": true, "steps": 5, "energy_change_ev": -0.11, "largest_force_left_ev_per_angstrom": 0.044}, "structure_from_the_learned_potential": {"cubic_cell_side_angstrom": 9.851, "positions_angstrom": {"Al": [[0.476, 3.103, 3.686], [7.077, 6.491, 8.068], [5.256, 3.804, 4.599], [1.272, 6.89, 0.034], [2.635, 1.41, 0.855], [0.63, 3.96, 9.521], [4.125, 5.383, 9.402], [5.415, 8.095, 0.384], [0.672, 1.007, 5.928], [0.819, 9.247, 1.925], [5.263, 1.779, 2.222], [8.094, 0.168, 1.711], [7.548, 0.519, 7.535], [1.576, 6.333, 7.492], [3.245, 7.282, 2.572], [9.275, 5.601, 2.192], [0.455, 1.2, 9.074], [5.045, 2.327, 8.847]], "N": [[6.792, 1.949, 8.471], [7.721, 4.873, 8.893], [6.968, 3.214, 4.257], [4.947, 7.453, 2.064], [0.861, 4.323, 5.052], [7.165, 7.573, 4.041], [2.472, 0.873, 5.213], [2.168, 6.64, 5.816], [8.596, 3.278, 6.686], [1.485, 2.375, 6.982], [0.085, 6.56, 3.659], [5.744, 6.42, 9.447], [7.11, 1.61, 2.083], [9.491, 1.77, 4.593], [7.697, 6.313, 1.644], [2.135, 0.521, 2.352], [0.395, 7.449, 8.35], [9.529, 0.327, 7.533]], "O": [[1.851, 3.37, 2.622], [9.169, 8.988, 2.954], [9.022, 3.812, 2.552], [4.373, 1.779, 0.652], [2.671, 5.701, 3.391], [1.797, 7.76, 1.488], [5.296, 5.533, 4.468], [2.951, 8.78, 7.035], [9.617, 0.243, 0.71], [2.992, 8.427, 4.065], [7.22, 0.968, 5.89], [1.591, 2.551, 0.069], [9.328, 8.243, 5.726], [9.216, 2.746, 9.194], [4.646, 9.132, 9.111], [7.652, 8.385, 7.893], [2.18, 0.244, 9.28], [6.904, 8.765, 1.291], [2.698, 6.336, 8.89], [4.112, 3.112, 5.736], [0.505, 5.399, 0.734], [6.932, 6.249, 6.401], [4.504, 3.924, 8.625], [0.82, 4.714, 7.843], [4.432, 3.389, 3.003], [4.881, 7.746, 5.7], [3.918, 1.319, 7.647], [6.566, 4.034, 1.457], [4.589, 0.688, 3.384], [3.45, 5.048, 1.145]], "Si": [[9.302, 8.46, 7.424], [7.461, 3.162, 2.598], [8.89, 7.828, 4.19], [6.914, 5.332, 0.483], [3.045, 2.067, 6.311], [3.278, 7.901, 5.678], [7.896, 3.257, 8.287], [3.064, 0.321, 3.732], [6.623, 7.44, 2.403], [3.413, 9.689, 8.275], [8.002, 2.283, 5.311], [1.367, 5.838, 4.554], [0.445, 3.67, 6.562], [6.079, 6.746, 5.154], [3.141, 4.294, 2.506]]}}, "structure_relaxed_by_dft": {"cubic_cell_side_angstrom": 9.851, "positions_angstrom": {"Al": [[0.481, 3.1, 3.697], [7.061, 6.476, 8.063], [5.245, 3.805, 4.606], [1.27, 6.892, 0.028], [2.651, 1.403, 0.842], [0.635, 3.955, 9.529], [4.132, 5.373, 9.402], [5.405, 8.087, 0.393], [0.651, 1.015, 5.913], [0.815, 9.266, 1.92], [5.277, 1.773, 2.235], [8.089, 0.185, 1.704], [7.551, 0.546, 7.499], [1.574, 6.321, 7.489], [3.236, 7.284, 2.586], [9.274, 5.608, 2.196], [0.493, 1.231, 9.001], [5.057, 2.333, 8.848]], "N": [[6.794, 1.948, 8.473], [7.702, 4.866, 8.898], [6.962, 3.237, 4.258], [4.936, 7.482, 2.081], [0.879, 4.304, 5.07], [7.168, 7.573, 4.049], [2.447, 0.91, 5.187], [2.178, 6.632, 5.82], [8.596, 3.239, 6.694], [1.471, 2.344, 7.017], [0.087, 6.551, 3.672], [5.743, 6.418, 9.46], [7.123, 1.633, 2.062], [9.47, 1.775, 4.579], [7.697, 6.328, 1.644], [2.16, 0.506, 2.339], [0.391, 7.435, 8.337], [9.524, 0.318, 7.508]], "O": [[1.846, 3.366, 2.618], [9.177, 8.991, 2.965], [9.021, 3.828, 2.559], [4.386, 1.768, 0.657], [2.661, 5.701, 3.391], [1.782, 7.757, 1.493], [5.284, 5.539, 4.473], [2.943, 8.785, 7.017], [9.617, 0.239, 0.701], [3.004, 8.441, 4.076], [7.193, 0.974, 5.865], [1.621, 2.55, 0.049], [9.335, 8.228, 5.73], [9.227, 2.744, 9.204], [4.633, 9.105, 9.099], [7.659, 8.383, 7.887], [2.182, 0.229, 9.262], [6.896, 8.769, 1.301], [2.7, 6.336, 8.889], [4.094, 3.135, 5.753], [0.508, 5.405, 0.73], [6.95, 6.214, 6.394], [4.495, 3.919, 8.62], [0.825, 4.709, 7.84], [4.42, 3.391, 3.012], [4.892, 7.735, 5.733], [3.933, 1.312, 7.637], [6.546, 4.053, 1.472], [4.606, 0.696, 3.408], [3.471, 5.043, 1.149]], "Si": [[9.292, 8.461, 7.423], [7.455, 3.186, 2.608], [8.892, 7.824, 4.198], [6.912, 5.333, 0.492], [3.036, 2.072, 6.309], [3.29, 7.897, 5.68], [7.903, 3.252, 8.295], [3.08, 0.336, 3.731], [6.62, 7.452, 2.418], [3.419, 9.695, 8.257], [7.979, 2.285, 5.3], [1.369, 5.818, 4.567], [0.439, 3.646, 6.577], [6.089, 6.74, 5.163], [3.137, 4.295, 2.507]]}}, "run_times": ["a learned potential's quench at 7 K/ps in LAMMPS, 4 melts to a run, 4 runs (399 to 401 atoms): 3,139 to 5,507 s each on 4 vCPUs (AMD EPYC, Intel Xeon).", "a learned potential's quench of 6 small cells in LAMMPS (79 atoms): 270 s on 4 vCPUs (AMD EPYC).", "r²SCAN relaxation, 6 runs (79 to 81 atoms): 10 to 34 s each on 16 vCPUs (AMD EPYC).", "r²SCAN single point, 6 runs (79 to 81 atoms): 4 to 7 s each on 16 vCPUs (AMD EPYC, Intel Xeon).", "HSE06 single point, 6 runs (79 to 81 atoms): 10 to 16 s each on 16 vCPUs (AMD EPYC, Intel Xeon)."]}